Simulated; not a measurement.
{"formula": "Nd2OsO5", "space_group": "I4/m", "property": "magnetic ground state among collinear orders", "method": {"name": "r²SCAN", "program": "our DFT code", "known_error": "On insulators without a U in our tests, it told rightly whether a magnet has a net moment or is an antiferromagnet in 124 of 135, missed measured ordered moments by 0.4 μB on average, and gave an order to 9 of 22 that really have none. Its competing phases and elements may have used any of our builds. Put on one zero, their energies agreed within 0.13 meV per atom in nine of ten, but about one magnetic run in fifty ended in another state."}, "notes": ["The moments are spins alone, and a site's is that within a sphere whose radius is about 0.4 of its atom's shortest bond. That holds only a third to three quarters of a 4d or 5d ion's spin.", "A label such as O2 counts that element's sites, in the structure's order.", "The values with spin–orbit coupling rest on a further run, with no atom moved and the spins started along c. All the others leave it out. That run, and the one without it on the same k-points, are VASP's in r²SCAN, since our DFT code can't add it with our PAW files that hold 4f electrons in the core. VASP's hold them there too.", "Nd is calculated as trivalent, with its 4f electrons held in the core, so their moment and levels are left out. Its PAW file is pslibrary's, regenerated with an added f projector that was set by agreement with VASP.", "The ground state's values with spin–orbit coupling are our DFT code's without it, plus the changes that VASP finds in r²SCAN, since our DFT code can't add it with our PAW files that hold 4f electrons in the core.", "The magnetic orders were compared without spin–orbit coupling, which is strong on Os, and can change which is lowest."], "caution": "Some of these results are doubtful; see the notes after them.", "structure": {"cell": {"a": 8.844, "c": 5.911}, "sites": [["Nd", "8h", 0.1046, 0.3196, 0], ["Os", "4e", 0, 0, 0.3153], ["O", "4d", 0, 0.5, 0.25], ["O", "16i", 0.0952, 0.8109, 0.2407]], "relaxed_in": "r²SCAN", "starting_structure": "a guess, made by putting other elements into another crystal's structure, and relaxing or resizing it with learned potentials"}, "values": {"magnetic_order_without_4f_moments": "antiferromagnetic", "kind_of_order_is_decided_in_this_method": true, "net_moment_without_4f_moments_μB_per_formula_unit": 0.0, "site_moments_without_4f_moments_μB": {"Os": [0.53, -0.53], "O2": [0.07, -0.07]}, "with_spin_orbit": {"sizes_of_spin_moments_without_4f_moments_μB": {"Os": 0.52}}, "without_it_on_the_same_k_points": {"sizes_of_spin_moments_without_4f_moments_μB": {"Os": 0.53}}, "list_of_orders": [{"order": "the ground state's order (spins opposed in all of the Os–Os pairs at 2.20 Å, all at 3.72 Å and all at 6.30 Å)", "energy_meV_per_magnetic_atom": -92}, {"order": "spins opposed in all of the Os–Os pairs at 2.20 Å, all at 3.72 Å and half at 6.30 Å", "energy_meV_per_magnetic_atom": -91}, {"order": "spins opposed in all of the Os–Os pairs at 2.20 Å, all at 3.72 Å and none at 6.30 Å", "energy_meV_per_magnetic_atom": -91}, {"order": "spins opposed in all of the Os–Os pairs at 2.20 Å, none at 3.72 Å and half at 6.30 Å", "energy_meV_per_magnetic_atom": -89}, {"order": "parallel spins", "energy_meV_per_magnetic_atom": 0}]}, "ground_state": {"method": "r²SCAN", "program": "our DFT code", "energy_above_hull_meV_per_atom": 0}, "notes_on_the_results": {"notes": ["By their coarse meshes of k-points, the list's energies can be several meV off.", "Spins are opposed in all of the Os–Os pairs at 2.18 Å. The spins form alternating (101) layers, 1.8 to 3.1 Å apart.", "This is the lowest state found from nine collinear starts. The list's distances and energies, per Os, are from rougher runs with fewer k-points, on the structure relaxed from parallel spins. With the two compared states relaxed and with the full k-points, this state lies 93 meV per Os below parallel spins. The list leaves out further states, from −4.8 up.", "Without a U, the gap in r²SCAN of a compound with moments on an open d shell can be several times too narrow."]}}